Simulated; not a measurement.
{"material": "Ia-3 La₂O₃(110) on F-43m InP(110)", "family": "junctions of semiconductors and insulators", "design": {"substrate": "InP", "film": "La2O3 Ia-3", "fit": 1}, "method": "One abrupt interface between two stoichiometric slabs in vacuum, at 0 K, with the film strained to the substrate. Indices are on the axes of each space group's standard setting. Each crystal was relaxed beforehand in r²SCAN+rVV10 in VASP. The learned potential PET-MAD ranked its faces and endings, and with D3 chose the arrangement, and but for magnetic metals and some other magnets set the film's thinning and inner displacements and each slab's far face, which DFT holds as they are. r²SCAN+rVV10 in our DFT code (PAW, 480 eV, dipole correction) relaxed up to 6 Å on each side of the interface, and the same atoms of each slab alone, for up to three pairs of endings. The values are those of the pair with the highest work of separation less the cost of its two cuts, which is the potential's less what the bare slabs gain in DFT. Band edges are those of the unstrained bulk crystals in HSE06, plus any spin–orbit shift from r²SCAN in VASP, lined up by the atoms' potentials in each slab's middle, and followed to the interface along any field there.", "check_against_measurements": {"summary": "The valence offsets were compared with published measurements on 103 pairs, whatever face was measured, and the conduction offsets on 40, many of them derived from measured gaps. They were 0.91 and 0.93 eV off (root mean square). Half of the valence offsets were within 0.38 eV, but 19 missed by over 1 eV, and the worst by 3.9 eV. Sorted afterwards, those with a face that is said to be made neutral by a partly filled plane, or with a warning of a field, did no better than predicting no change, and those with a gap of over 6 eV were about 1.2 eV off. The work and the dipole are unchecked. About a fifth of the library was added after this comparison: most of its magnets, ordered alloys and semimetals, every crystal of over 24 atoms, and those with Pr, Nd or a noble gas.", "properties": {"valence offset": {"bar": "missed, with a mean error in a change of 0.92 eV, against a bar of 0.35 and 1.76 for predicting no change", "least_change_taken_as_resolved": "0.95 eV"}, "conduction offset": {"bar": "missed, with a mean error in a change of 0.70 eV, against a bar of 0.35 and 1.42 for predicting no change", "least_change_taken_as_resolved": "0.95 eV"}}}, "known_limit": "Our DFT code often warns that a k-mesh, which is shifted off Γ, lacks the crystal's symmetry. For 107 bulk crystals with that warning, the HSE06 gaps were within 0.1 eV of VASP's. Its effect on the slabs is untested.", "warnings": ["Only those faces of La₂O₃ that have small cells were tried, so it may have one of lower energy.", "Nothing tests how far the two crystals would react in time, or whether this interface could be grown. Other faces, endings or oxygen contents can give very different values."], "substrate": {"formula": "InP", "space_group": "F-43m", "lattice_lengths_A": [5.886, 5.886, 5.886], "face": "(110)", "cells_in_the_ending": 1, "outer_planes_before_relaxing": "InP, InP at 2.1 Å", "on_the_relaxed_bare_face": "each element's outermost atom lies at a depth of 0.0 Å for P and 0.7 Å for In", "hse06_gap_eV": 1.38, "r2scan_rvv10_gap_without_spin_orbit_coupling_eV": 1.06, "spin_orbit_coupling_included": true, "bare_ionisation_energy_eV": 5.61, "bare_electron_affinity_eV": 4.23}, "film": {"formula": "La2O3", "space_group": "Ia-3", "lattice_lengths_A": [11.335, 11.335, 11.335], "face": "(110)", "cells_in_the_ending": 1, "outer_planes_before_relaxing": "La₃O₄, LaO₂ at 0.4 Å, LaO₃ at 2.0 Å, La₃O₃ at 2.4 Å", "on_the_relaxed_bare_face": "each element's outermost atom lies at a depth of 0.0 Å for O and 0.1 Å for La", "note": "The lattice lengths are the unstrained crystal's, and the bare levels the strained film's.", "hse06_gap_eV": 4.91, "r2scan_rvv10_gap_without_spin_orbit_coupling_eV": 3.78, "spin_orbit_coupling_included": true, "bare_ionisation_energy_eV": 5.19, "bare_electron_affinity_eV": 0.28}, "fit": "1 cell of La₂O₃(110) on 4 of InP(110), with [1-11] along [1-1-1], in 98.0 Å² and 188 atoms; the film is strained by +3.9% and +3.9% in the plane and −3.4% along its normal", "values": {"valence_offset_eV": -2.24, "conduction_offset_eV": 1.28, "work_of_separation_J_per_m2": 1.3, "shortest_distance_across_A": 2.12, "interface_dipole_eV": -2.67, "alignment": "straddling (type I), with the lower conduction edge in InP and the higher valence edge in InP"}, "standard_errors": {}, "definitions": {"valence_offset_eV": "The film's valence edge less the substrate's.", "conduction_offset_eV": "The film's conduction edge less the substrate's.", "work_of_separation_J_per_m2": "The energy to part the interface into two relaxed slabs, with the film still strained.", "shortest_distance_across_A": "The shortest distance between an atom of the substrate and one of the film.", "interface_dipole_eV": "How far joining raises the film's levels against the substrate's, from where a common vacuum level puts them."}, "search": ["the learned potential PET-MAD, with D3's dispersion, relaxed 32 placings of 2 pairs of endings, and has a work of separation of 1.28 J/m² for this one", "InP ends, before relaxing and in one cell of its face, in InP, InP at 2.1 Å", "La₂O₃ ends, before relaxing and in one cell of its face, in La₃O₄, LaO₂ at 0.4 Å, LaO₃ at 2.0 Å, La₃O₃ at 2.4 Å"], "other_endings": ["in the same DFT with La₂O₃ ending in LaO₃, La₃O₃ at 0.4 Å, La₃O₄ at 2.2 Å, LaO₂ at 2.5 Å, which ranks 0.11 J/m² behind: valence offset −1.73 eV, conduction offset +1.80 eV, dipole −2.05 eV and work of separation 1.18 J/m², with a bare ionisation energy of 5.30 eV for La₂O₃ and O–In nearest across (its joined cell's furthest atom, of In, moved 0.67 Å)"], "bonding": "shortest distance across 2.12 Å (O–In, the film's atom first); contacts within 1.17 times their covalent radii and 0.7 Å of both atoms' shortest: O–In 4.1 per nm² at 2.12–2.20 Å, La–P 4.1 per nm² at 2.96–3.16 Å", "structure": {"cell_A": [[8.324, 5.886, 0.0], [-8.324, 5.886, 0.0], [0.0, 0.0, 53.76]], "symbols": "In P In P In P In P In P In P In P In P In P In P In P In P In P In P In P In P In P In P In P In P In P In P In P In P In P In P In P In P In P In P In P In P In P In P In P In P In P In P In P In P In P In P In P In P O La O O La La O O La O La O O O La La O O O La O La O O La La O O La O La O O O La La O O O La O La O O La La O O La O La O O O La La O O O La O La O O La La O O La O La O O O La La O O O La O La O O La La O O La O La O O O La La O O O La", "substrate_atoms": 88, "positions_from_the_learned_potential_A": [[-4.16, 5.47, 7.32], [-2.08, 10.12, 6.66], [-2.08, 8.82, 8.88], [-4.16, 7.35, 8.98], [-4.16, 5.87, 11.07], [-2.08, 10.27, 11.01], [-2.08, 8.83, 13.12], [-4.16, 7.36, 13.12], [-4.16, 5.89, 15.2], [-2.08, 10.3, 15.2], [-2.08, 8.83, 17.28], [-4.16, 7.36, 17.28], [-4.16, 5.89, 19.36], [-2.08, 10.3, 19.36], [-2.08, 8.83, 21.44], [-4.16, 7.36, 21.44], [-4.17, 5.87, 23.49], [6.24, 4.42, 23.51], [-2.08, 8.81, 25.55], [-4.2, 7.39, 25.53], [-4.24, 5.83, 27.5], [-2.06, 10.07, 27.73], [-0.0, 11.35, 7.32], [2.08, 4.23, 6.66], [2.08, 2.93, 8.88], [0.0, 1.47, 8.98], [0.0, 11.75, 11.07], [2.08, 4.38, 11.01], [2.08, 2.94, 13.12], [0.0, 1.47, 13.12], [0.0, 0.0, 15.2], [2.08, 4.41, 15.2], [2.08, 2.94, 17.28], [0.0, 1.47, 17.28], [0.0, 0.0, 19.36], [2.08, 4.41, 19.36], [2.08, 2.94, 21.44], [0.0, 1.47, 21.44], [-0.01, 0.01, 23.52], [2.08, 4.44, 23.49], [2.04, 2.95, 25.53], [-0.05, 1.48, 25.62], [-0.02, 11.5, 27.46], [2.05, 4.25, 27.68], [-0.0, 5.47, 7.32], [2.08, 10.12, 6.66], [2.08, 8.82, 8.88], [0.0, 7.35, 8.98], [0.0, 5.87, 11.07], [2.08, 10.27, 11.01], [2.08, 8.83, 13.12], [0.0, 7.36, 13.12], [0.0, 5.89, 15.2], [2.08, 10.3, 15.2], [2.08, 8.83, 17.28], [0.0, 7.36, 17.28], [0.0, 5.89, 19.36], [2.08, 10.3, 19.36], [2.08, 8.83, 21.44], [0.0, 7.36, 21.44], [-0.01, 5.89, 23.51], [2.07, 10.3, 23.52], [2.11, 8.8, 25.56], [0.02, 7.36, 25.6], [0.06, 5.75, 27.58], [2.1, 10.2, 27.68], [4.16, 5.47, 7.32], [-2.08, 4.23, 6.66], [-2.08, 2.93, 8.88], [4.16, 7.35, 8.98], [4.16, 5.87, 11.07], [-2.08, 4.38, 11.01], [-2.08, 2.94, 13.12], [4.16, 7.36, 13.12], [4.16, 5.89, 15.2], [-2.08, 4.41, 15.2], [-2.08, 2.94, 17.28], [4.16, 7.36, 17.28], [4.16, 5.89, 19.36], [-2.08, 4.41, 19.36], [-2.08, 2.94, 21.44], [4.16, 7.36, 21.44], [4.17, 5.92, 23.55], [-2.09, 4.4, 23.53], [-2.1, 3.05, 25.68], [4.2, 7.34, 25.72], [4.16, 5.53, 27.57], [-2.12, 4.49, 27.79], [-6.48, 6.61, 47.1], [4.45, 5.16, 47.02], [6.26, 6.64, 47.04], [-2.28, 5.94, 46.86], [-0.05, 11.18, 46.84], [-0.12, 5.17, 46.84], [2.15, 4.24, 46.77], [1.73, 9.66, 46.52], [-4.63, 5.25, 46.67], [-2.25, 9.63, 46.5], [1.79, 2.33, 45.39], [0.15, 6.75, 45.26], [4.06, 6.4, 45.16], [-0.38, 3.7, 45.16], [-2.19, 1.91, 45.04], [-2.2, 7.71, 45.14], [-4.0, 3.63, 44.96], [-0.05, 0.58, 44.86], [-4.5, 6.79, 44.91], [2.25, 8.16, 44.86], [-2.3, 9.49, 43.36], [0.21, 5.22, 43.25], [2.15, 3.61, 43.3], [1.84, 9.85, 43.16], [-4.25, 5.15, 43.08], [4.08, 5.14, 43.07], [-2.01, 6.35, 43.02], [5.97, 6.7, 42.88], [-0.38, 10.99, 42.89], [2.08, 6.67, 42.81], [-2.44, 8.09, 41.38], [-4.01, 3.49, 41.34], [-0.15, 3.89, 41.33], [-4.56, 6.65, 41.21], [1.99, 2.52, 41.18], [1.99, 8.46, 41.17], [0.21, 0.77, 41.15], [4.12, 3.88, 41.02], [-0.34, 9.38, 41.01], [-1.9, 2.21, 40.97], [1.87, 6.66, 39.52], [-3.98, 5.11, 39.44], [-2.0, 6.7, 39.44], [5.99, 6.34, 39.34], [-0.09, 5.14, 39.24], [-0.09, 11.03, 39.24], [2.14, 9.83, 39.14], [1.82, 3.58, 39.03], [3.79, 5.17, 39.03], [-2.06, 3.62, 38.95], [1.71, 8.08, 37.5], [0.15, 0.91, 37.46], [-4.31, 6.4, 37.46], [-0.41, 9.52, 37.33], [-2.18, 7.76, 37.3], [-2.19, 1.82, 37.3], [4.37, 3.62, 37.27], [-0.04, 6.4, 37.15], [3.82, 6.79, 37.14], [2.26, 2.19, 37.1], [-2.3, 3.62, 35.65], [0.19, 11.07, 35.57], [2.16, 9.47, 35.57], [1.83, 3.94, 35.47], [4.07, 5.14, 35.37], [-4.25, 5.14, 35.37], [6.3, 6.34, 35.26], [-2.35, 6.7, 35.16], [-0.37, 5.1, 35.16], [-6.22, 6.66, 35.08], [-2.44, 2.2, 33.59], [4.35, 3.49, 33.61], [-0.15, 9.77, 33.6], [3.77, 6.63, 33.42], [2.0, 8.37, 33.49], [1.98, 2.57, 33.46], [0.23, 6.66, 33.43], [-4.22, 3.91, 33.33], [-0.3, 3.5, 33.34], [-1.86, 8.07, 33.29], [-6.45, 6.6, 31.78], [4.39, 5.03, 31.67], [6.34, 6.57, 31.75], [-2.25, 6.33, 31.58], [-0.09, 10.95, 31.45], [-0.02, 5.07, 31.47], [2.21, 3.94, 31.46], [1.75, 9.35, 31.34], [-4.47, 5.1, 31.29], [-2.03, 9.37, 31.21], [1.7, 2.14, 29.87], [0.17, 6.8, 29.53], [4.1, 6.35, 29.58], [-0.35, 3.21, 30.3], [-2.1, 1.92, 29.66], [-2.11, 7.66, 29.66], [-3.95, 3.18, 30.29], [-0.03, 0.55, 29.42], [-4.35, 6.9, 29.4], [2.4, 7.99, 29.63]], "relaxed_positions_A": [[-4.16, 5.47, 7.32], [-2.08, 10.12, 6.66], [-2.08, 8.82, 8.88], [-4.16, 7.35, 8.98], [-4.16, 5.87, 11.07], [-2.08, 10.27, 11.01], [-2.08, 8.83, 13.12], [-4.16, 7.36, 13.12], [-4.16, 5.89, 15.2], [-2.08, 10.3, 15.2], [-2.08, 8.83, 17.28], [-4.16, 7.36, 17.28], [-4.16, 5.89, 19.36], [-2.08, 10.3, 19.36], [-2.08, 8.83, 21.44], [-4.16, 7.36, 21.44], [-4.16, 5.87, 23.51], [6.24, 4.42, 23.5], [-2.08, 8.81, 25.56], [-4.19, 7.38, 25.55], [-4.24, 5.81, 27.52], [-2.06, 10.07, 27.74], [-0.0, 11.35, 7.32], [2.08, 4.23, 6.66], [2.08, 2.93, 8.88], [0.0, 1.47, 8.98], [0.0, 11.75, 11.07], [2.08, 4.38, 11.01], [2.08, 2.94, 13.12], [0.0, 1.47, 13.12], [0.0, 0.0, 15.2], [2.08, 4.41, 15.2], [2.08, 2.94, 17.28], [0.0, 1.47, 17.28], [0.0, 0.0, 19.36], [2.08, 4.41, 19.36], [2.08, 2.94, 21.44], [0.0, 1.47, 21.44], [-0.02, 0.01, 23.53], [2.08, 4.44, 23.49], [2.04, 2.95, 25.54], [-0.05, 1.48, 25.63], [-0.01, 11.5, 27.48], [2.06, 4.22, 27.7], [-0.0, 5.47, 7.32], [2.08, 10.12, 6.66], [2.08, 8.82, 8.88], [0.0, 7.35, 8.98], [0.0, 5.87, 11.07], [2.08, 10.27, 11.01], [2.08, 8.83, 13.12], [0.0, 7.36, 13.12], [0.0, 5.89, 15.2], [2.08, 10.3, 15.2], [2.08, 8.83, 17.28], [0.0, 7.36, 17.28], [0.0, 5.89, 19.36], [2.08, 10.3, 19.36], [2.08, 8.83, 21.44], [0.0, 7.36, 21.44], [-0.01, 5.89, 23.53], [2.07, 10.3, 23.51], [2.11, 8.8, 25.56], [0.02, 7.35, 25.62], [0.06, 5.72, 27.61], [2.09, 10.18, 27.68], [4.16, 5.47, 7.32], [-2.08, 4.23, 6.66], [-2.08, 2.93, 8.88], [4.16, 7.35, 8.98], [4.16, 5.87, 11.07], [-2.08, 4.38, 11.01], [-2.08, 2.94, 13.12], [4.16, 7.36, 13.12], [4.16, 5.89, 15.2], [-2.08, 4.41, 15.2], [-2.08, 2.94, 17.28], [4.16, 7.36, 17.28], [4.16, 5.89, 19.36], [-2.08, 4.41, 19.36], [-2.08, 2.94, 21.44], [4.16, 7.36, 21.44], [4.18, 5.92, 23.56], [-2.08, 4.41, 23.52], [-2.1, 3.05, 25.67], [4.2, 7.33, 25.72], [4.17, 5.53, 27.58], [-2.12, 4.46, 27.8], [-6.47, 6.62, 47.16], [4.45, 5.18, 47.08], [6.26, 6.65, 47.1], [-2.27, 5.95, 46.92], [-0.04, 11.19, 46.9], [-0.11, 5.19, 46.9], [2.16, 4.26, 46.83], [1.74, 9.67, 46.58], [-4.63, 5.27, 46.73], [-2.24, 9.65, 46.56], [1.8, 2.35, 45.45], [0.16, 6.76, 45.32], [4.06, 6.42, 45.22], [-0.37, 3.72, 45.22], [-2.18, 1.93, 45.1], [-2.19, 7.72, 45.2], [-3.99, 3.64, 45.02], [-0.04, 0.59, 44.92], [-4.49, 6.81, 44.97], [2.26, 8.17, 44.92], [-2.3, 9.51, 43.42], [0.22, 5.23, 43.31], [2.16, 3.62, 43.36], [1.85, 9.87, 43.22], [-4.24, 5.16, 43.14], [4.09, 5.16, 43.13], [-2.0, 6.37, 43.08], [5.98, 6.71, 42.94], [-0.38, 11.01, 42.95], [2.08, 6.69, 42.87], [-2.44, 8.1, 41.44], [-4.0, 3.5, 41.4], [-0.15, 3.9, 41.39], [-4.55, 6.67, 41.27], [2.0, 2.54, 41.24], [2.0, 8.48, 41.23], [0.22, 0.78, 41.21], [4.13, 3.89, 41.08], [-0.33, 9.39, 41.07], [-1.89, 2.23, 41.03], [1.88, 6.68, 39.58], [-3.97, 5.13, 39.5], [-2.0, 6.72, 39.5], [6.0, 6.36, 39.4], [-0.09, 5.16, 39.3], [-0.09, 11.05, 39.3], [2.14, 9.84, 39.2], [1.83, 3.59, 39.09], [3.8, 5.18, 39.09], [-2.05, 3.64, 39.01], [1.72, 8.09, 37.56], [0.16, 0.93, 37.52], [-4.3, 6.41, 37.52], [-0.4, 9.53, 37.39], [-2.17, 7.77, 37.36], [-2.18, 1.84, 37.36], [4.38, 3.64, 37.33], [-0.03, 6.42, 37.21], [3.83, 6.81, 37.2], [2.26, 2.21, 37.16], [-2.29, 3.64, 35.71], [0.19, 11.08, 35.63], [2.16, 9.48, 35.63], [1.84, 3.96, 35.53], [4.08, 5.15, 35.43], [-4.25, 5.15, 35.43], [6.3, 6.36, 35.32], [-2.34, 6.72, 35.22], [-0.36, 5.12, 35.22], [-6.21, 6.68, 35.14], [-2.44, 2.22, 33.64], [4.35, 3.51, 33.64], [-0.15, 9.78, 33.63], [3.77, 6.65, 33.46], [2.0, 8.4, 33.54], [1.99, 2.58, 33.51], [0.24, 6.67, 33.46], [-4.21, 3.94, 33.37], [-0.29, 3.51, 33.39], [-1.86, 8.08, 33.32], [-6.44, 6.62, 31.81], [4.39, 5.05, 31.71], [6.35, 6.58, 31.78], [-2.26, 6.35, 31.61], [-0.08, 10.96, 31.49], [-0.01, 5.08, 31.51], [2.22, 3.95, 31.49], [1.74, 9.35, 31.35], [-4.46, 5.12, 31.33], [-2.04, 9.38, 31.24], [1.7, 2.15, 29.91], [0.16, 6.78, 29.53], [4.1, 6.36, 29.57], [-0.35, 3.21, 30.35], [-2.1, 1.92, 29.69], [-2.12, 7.67, 29.69], [-3.95, 3.17, 30.34], [-0.02, 0.57, 29.42], [-4.34, 6.88, 29.41], [2.4, 7.99, 29.65]], "largest_force_eV_per_A": 0.06}, "run_times": ["structure search with the learned potential PET-MAD and D3 (188 atoms): 340 s on 16 vCPUs (Intel Xeon).", "r²SCAN+rVV10 potentials and edges of a bulk crystal in our DFT code, 2 runs (2 to 40 atoms): 13 to 14 s each on 16 vCPUs (AMD EPYC, Intel Xeon).", "HSE06 band edges of a bulk crystal in our DFT code (2 atoms): 19 s on 16 vCPUs (Intel Xeon).", "HSE06 band edges of a bulk crystal in our DFT code (40 atoms): 18 s on 60 vCPUs (AMD EPYC).", "r²SCAN+rVV10 relaxation of a slab in our DFT code, 5 runs (88 to 188 atoms): 76 to 963 s each on 16 vCPUs (AMD EPYC).", "r²SCAN+rVV10 single point of a slab in our DFT code, 5 runs (88 to 188 atoms): 45 to 300 s each on 16 vCPUs (AMD EPYC, Intel Xeon)."]}